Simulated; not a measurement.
{"series": "Thermal ALD on TaSi₂(10-12) from TaCp(CO)4", "what_changes": "the co-reactant", "about": "These values are gathered from the members' own records, and the series may have further members that aren't given here. A pair of members is compared in the methods that have both. The methods disagree on it if two put it in opposite orders, each by more than any stated margin, and it's otherwise too close to tell if one is within that margin. Signs are counted likewise. A percentage is null where the mean size is within the margin. Agreement between methods doesn't show that they're right.", "quantities": [{"quantity": "the width of the film's window of self-limited growth up to 400 °C, in K (25 for each temperature in it)", "methods_and_checks": ["Our own mean-field simulations of thermal ALD on one face of the film, every 25 °C from 50 to 650 °C, with rate constants from plane-wave DFT: rev-vdW-DF2's structures and vibrations, and each functional's single points. Doses are 10 Pa of the precursor for 2 s and 100 Pa of each co-reactant for 10 s. optB88-vdW is close kin to rev-vdW-DF2, and RPBE has no dispersion, which can give a molecule a false barrier to landing. The model has only the film's own surface and buries free carbon only where a quantity says so, so it can miss the decomposition that ends a real window. It assumes that by-products never return, so that an uphill cycle can run, that a dose of Si or B limits itself, and that just one layer of a compound film can react in a cycle, and mixes freely. It also assumes that H and a co-reactant's own species don't crowd the precursor's, though in DFT's layers they do. Many windows rest on that, so a note gives rev-vdW-DF2's value with shared crowding where it differs. Each cycle has its own list of steps, whose choice can change a carbon-bearing precursor's growth hundreds of times, and decide whether there is any. A full layer can jam, since a step's products need their whole size in it, which can give a false lack of growth. Growth can be very sensitive to those sizes: making one residue 7% smaller cut one cycle's a hundredfold, and giving fragments that differ only in H their own sizes, in place of one, moved some onsets by over 200 K, in several functionals alike. Growth counts as the film's where it's near its composition, the precursor doesn't go on depositing with its residues, and no one foreign solid stays favoured, with over one atom a nm² of its foreign elements on the face, through all the doses (in unlimited growth, the precursor's) of the last cycle, or of most of the last ones where they swing. One usually is after some dose, so a real film may be impure. Growth doesn't count as self-limited where a longer dose of the precursor, or of a co-reactant with Al or Zn, was found to raise the deposit steeply, to several layers. All four functionals put every checked deposition from a halide, a carbonyl or RuO4 too far uphill, by about half of its enthalpy's mean size, so a lack of growth, or etching, may be false even where they agree. This model missed our pass mark against published processes (70% of each outcome right, and temperatures within 50 K, better than guessing their median and 75% in order). So did an earlier version, whose cases guided its changes. It ran at its own doses, on flat faces, and is fitted to no case, but wasn't built blind to any. Growth counted, self-limited or not, at any temperature that the paper tried, unless one foreign solid stayed favoured. The figures are rev-vdW-DF2's. Its new cases are too few for a pass. Of 6 processes that grew the metal, it grew it in 3, but all of those are just old cases with one more dose. In 6 that grew an oxide or a nitride, it grew no metal, but nothing else either. For 7 precursors, its temperatures of decomposition were a mean 219 K from the published ones (42% of the absolute temperature; +162 K with its sign), or 120 K (23%; +40 K) if their carbon can become graphite, against 85 K for guessing their median. Many of the published ones are only upper bounds, and one is disputed. On the old cases, which are no test of the changes, it grew the metal in 19 of the 24 that did (RPBE in 4, and rev-vdW-DF2 in 2 if every adsorbate crowds every other), and wrongly in 3 of the 11 that didn't. It was off by 78 K (16%; +58 K) in 18 lowest reported temperatures of growth, against 47 K for guessing, and by 267 K (50%; +255 K) in 8 of decomposition, or 126 K (24%; +37 K) with graphite, against 86 K. Temperatures outside 50 to 650 °C count as those ends, and without graphite 9 of the 15 precursors didn't decompose below 650 °C. Most of the processes that grew the metal burn the ligands of Ru, Rh or Ir, and none confirms the model's growth from a chloride, or of a silicide or an aluminide. The model also missed our pass mark on published processes for Co, Cu, Ni, Pt, W and four nitrides, with no silicide or aluminide among them. They were listed beforehand, but the model was then changed after runs on closely related cycles, and a few weren't calculated. In rev-vdW-DF2 it grew the metal in 13 of 15 that did (7 if every adsorbate crowds every other, and 4 in RPBE), though two of those were only a Cu precursor's own decomposition. The count stayed at 13 until more of nitrogen's steps were added, which made it 14, but that came after these results had been seen, so the gain is no test. It grew the metal in just 2 of 12 more that had been set aside as poorer tests. It grew a conducting nitride in 2 of 10 that did, and only from 450 °C. Of 28 that gave an oxide, another nitride or nothing, it wrongly grew the conductor in 11 (4 with that crowding), and nothing in 14. With O₂ or O₃ as the only co-reactant, all 12 processes of Co, Cu, Ni and W really gave oxides, but it gave the metal in 7. It was off by a mean 122 K (23% of the absolute temperature; +89 K with its sign) in 11 lowest reported temperatures of growth, most of all on the nitrides, against 79 K for guessing their median. In 11 temperatures of decomposition, many only bounds and none on Cu or Ni, it was off by 264 K (51%; +264 K), or 135 K (26%; +84 K) with graphite, against 66 K. Those figures count as 650 °C the 2 that didn't grow below that, and the 7 that didn't decompose (1 with graphite)."], "members": [{"member": "Si2Cl6 and then H2", "note": "The precursor's carbon has no sink in the model's main runs, so any that stays shuts the face, and limits the growth by assumption. A lack of deposition by the precursor alone, or a window's upper end, is therefore no sign that it's stable. In the other limit, if its carbon can also become graphite with no barrier, which may be too easy, the precursor alone still stops up to 650 °C in rev-vdW-DF2. Other residues, or fragments that don't reach bare C, can still shut the face, so that is no sign of stability either. Near or below the simulated amounts of Ta(Cp)*, DFT's layers rebuild the face or react, so their saturation is unsure, and a real face may go on reacting.", "rev-vdW-DF2": 0.0, "r²SCAN+rVV10": 0.0, "optB88-vdW": 0.0, "RPBE": 0.0}, {"member": "Si2H6", "note": "The precursor's carbon has no sink in the model's main runs, so any that stays shuts the face, and limits the growth by assumption. A lack of deposition by the precursor alone, or a window's upper end, is therefore no sign that it's stable. In the other limit, if its carbon can also become graphite with no barrier, which may be too easy, the precursor alone still stops up to 650 °C in rev-vdW-DF2. Other residues, or fragments that don't reach bare C, can still shut the face, so that is no sign of stability either. Near or below the simulated amounts of Ta(Cp)* and Si*, DFT's layers rebuild the face or react, so their saturation is unsure, and a real face may go on reacting.", "rev-vdW-DF2": 0.0, "r²SCAN+rVV10": 0.0, "optB88-vdW": 0.0, "RPBE": 0.0}, {"member": "Si3H8", "note": "The precursor's carbon has no sink in the model's main runs, so any that stays shuts the face, and limits the growth by assumption. A lack of deposition by the precursor alone, or a window's upper end, is therefore no sign that it's stable. In the other limit, if its carbon can also become graphite with no barrier, which may be too easy, the precursor alone still stops up to 650 °C in rev-vdW-DF2. Other residues, or fragments that don't reach bare C, can still shut the face, so that is no sign of stability either. Near or below the simulated amounts of Ta(Cp)* and Si*, DFT's layers rebuild the face or react, so their saturation is unsure, and a real face may go on reacting.", "rev-vdW-DF2": 0.0, "r²SCAN+rVV10": 0.0, "optB88-vdW": 0.0, "RPBE": 0.0}, {"member": "SiCl4 and then H2", "note": "The precursor's carbon has no sink in the model's main runs, so any that stays shuts the face, and limits the growth by assumption. A lack of deposition by the precursor alone, or a window's upper end, is therefore no sign that it's stable. In the other limit, if its carbon can also become graphite with no barrier, which may be too easy, the precursor alone still stops up to 650 °C in rev-vdW-DF2. Other residues, or fragments that don't reach bare C, can still shut the face, so that is no sign of stability either. Near or below the simulated amounts of Ta(Cp)*, DFT's layers rebuild the face or react, so their saturation is unsure, and a real face may go on reacting.", "rev-vdW-DF2": 0.0, "r²SCAN+rVV10": 0.0, "optB88-vdW": 0.0, "RPBE": 0.0}, {"member": "SiH2Cl2", "note": "The precursor's carbon has no sink in the model's main runs, so any that stays shuts the face, and limits the growth by assumption. A lack of deposition by the precursor alone, or a window's upper end, is therefore no sign that it's stable. In the other limit, if its carbon can also become graphite with no barrier, which may be too easy, the precursor alone still stops up to 650 °C in rev-vdW-DF2. Other residues, or fragments that don't reach bare C, can still shut the face, so that is no sign of stability either. Near or below the simulated amounts of Ta(Cp)*, Si* and SiCl*, DFT's layers rebuild the face or react, so their saturation is unsure, and a real face may go on reacting.", "rev-vdW-DF2": 0.0, "r²SCAN+rVV10": 0.0, "optB88-vdW": 0.0, "RPBE": 0.0}, {"member": "SiH2I2", "note": "The precursor's carbon has no sink in the model's main runs, so any that stays shuts the face, and limits the growth by assumption. A lack of deposition by the precursor alone, or a window's upper end, is therefore no sign that it's stable. In the other limit, if its carbon can also become graphite with no barrier, which may be too easy, the precursor alone still stops up to 650 °C in rev-vdW-DF2. Other residues, or fragments that don't reach bare C, can still shut the face, so that is no sign of stability either. Near or below the simulated amounts of Ta(Cp)* and Si*, DFT's layers rebuild the face or react, so their saturation is unsure, and a real face may go on reacting.", "rev-vdW-DF2": 0.0, "r²SCAN+rVV10": 0.0, "optB88-vdW": 0.0, "RPBE": 0.0}, {"member": "SiH3CH3", "note": "The precursor's carbon has no sink in the model's main runs, so any that stays shuts the face, and limits the growth by assumption. A lack of deposition by the precursor alone, or a window's upper end, is therefore no sign that it's stable. In the other limit, if its carbon can also become graphite with no barrier, which may be too easy, the precursor alone still stops up to 650 °C in rev-vdW-DF2. Other residues, or fragments that don't reach bare C, can still shut the face, so that is no sign of stability either. Near or below the simulated amounts of Ta(Cp)* and Si*, DFT's layers rebuild the face or react, so their saturation is unsure, and a real face may go on reacting.", "rev-vdW-DF2": 0.0, "r²SCAN+rVV10": 0.0, "optB88-vdW": 0.0, "RPBE": 0.0}, {"member": "SiH3Cl", "note": "The precursor's carbon has no sink in the model's main runs, so any that stays shuts the face, and limits the growth by assumption. A lack of deposition by the precursor alone, or a window's upper end, is therefore no sign that it's stable. In the other limit, if its carbon can also become graphite with no barrier, which may be too easy, the precursor alone still stops up to 650 °C in rev-vdW-DF2. Other residues, or fragments that don't reach bare C, can still shut the face, so that is no sign of stability either. Near or below the simulated amounts of Ta(Cp)*, Si* and SiCl*, DFT's layers rebuild the face or react, so their saturation is unsure, and a real face may go on reacting.", "rev-vdW-DF2": 0.0, "r²SCAN+rVV10": 0.0, "optB88-vdW": 0.0, "RPBE": 0.0}, {"member": "SiH3N(CH3)2", "note": "The precursor's carbon has no sink in the model's main runs, so any that stays shuts the face, and limits the growth by assumption. A lack of deposition by the precursor alone, or a window's upper end, is therefore no sign that it's stable. In the other limit, if its carbon can also become graphite with no barrier, which may be too easy, the precursor alone still stops up to 650 °C in rev-vdW-DF2. Other residues, or fragments that don't reach bare C, can still shut the face, so that is no sign of stability either. Near or below the simulated amounts of Ta(Cp)* and Si*, DFT's layers rebuild the face or react, so their saturation is unsure, and a real face may go on reacting.", "rev-vdW-DF2": 0.0, "r²SCAN+rVV10": 0.0, "optB88-vdW": 0.0, "RPBE": 0.0}, {"member": "SiH4", "note": "The precursor's carbon has no sink in the model's main runs, so any that stays shuts the face, and limits the growth by assumption. A lack of deposition by the precursor alone, or a window's upper end, is therefore no sign that it's stable. In the other limit, if its carbon can also become graphite with no barrier, which may be too easy, the precursor alone still stops up to 650 °C in rev-vdW-DF2. Other residues, or fragments that don't reach bare C, can still shut the face, so that is no sign of stability either. Near or below the simulated amounts of Ta(Cp)* and Si*, DFT's layers rebuild the face or react, so their saturation is unsure, and a real face may go on reacting.", "rev-vdW-DF2": 0.0, "r²SCAN+rVV10": 0.0, "optB88-vdW": 0.0, "RPBE": 0.0}, {"member": "SiH4 and then H2", "note": "The precursor's carbon has no sink in the model's main runs, so any that stays shuts the face, and limits the growth by assumption. A lack of deposition by the precursor alone, or a window's upper end, is therefore no sign that it's stable. In the other limit, if its carbon can also become graphite with no barrier, which may be too easy, the precursor alone still stops up to 650 °C in rev-vdW-DF2. Other residues, or fragments that don't reach bare C, can still shut the face, so that is no sign of stability either. Near or below the simulated amounts of Ta(Cp)* and Si*, DFT's layers rebuild the face or react, so their saturation is unsure, and a real face may go on reacting.", "rev-vdW-DF2": 0.0, "r²SCAN+rVV10": 0.0, "optB88-vdW": 0.0, "RPBE": 0.0}, {"member": "SiHCl3 and then H2", "note": "The precursor's carbon has no sink in the model's main runs, so any that stays shuts the face, and limits the growth by assumption. A lack of deposition by the precursor alone, or a window's upper end, is therefore no sign that it's stable. In the other limit, if its carbon can also become graphite with no barrier, which may be too easy, the precursor alone still stops up to 650 °C in rev-vdW-DF2. Other residues, or fragments that don't reach bare C, can still shut the face, so that is no sign of stability either. Near or below the simulated amounts of Ta(Cp)* and Cl*, DFT's layers rebuild the face or react, so their saturation is unsure, and a real face may go on reacting.", "rev-vdW-DF2": 0.0, "r²SCAN+rVV10": 0.0, "optB88-vdW": 0.0, "RPBE": 0.0}], "agreement": {"margin": 25.0, "all methods but RPBE": {"on_each_member's_sign": {"agree": 0, "disagree": 0, "too_close_to_tell": 12}, "on_each_pair's_order": {"agree": 0, "disagree": 0, "too_close_to_tell": 66}}, "all methods": {"on_each_member's_sign": {"agree": 0, "disagree": 0, "too_close_to_tell": 12}, "on_each_pair's_order": {"agree": 0, "disagree": 0, "too_close_to_tell": 66}}, "r²SCAN+rVV10 against rev-vdW-DF2": {"on_each_member's_sign": {"agree": 0, "disagree": 0, "too_close_to_tell": 12}, "on_each_pair's_order": {"agree": 0, "disagree": 0, "too_close_to_tell": 66}, "mean_difference": 0.0, "mean_absolute_difference_as_percent_of_the_mean_size": null, "mean_absolute_difference_in_changes_between_members_as_percent_of_their_mean_size": null}, "optB88-vdW against rev-vdW-DF2": {"on_each_member's_sign": {"agree": 0, "disagree": 0, "too_close_to_tell": 12}, "on_each_pair's_order": {"agree": 0, "disagree": 0, "too_close_to_tell": 66}, "mean_difference": 0.0, "mean_absolute_difference_as_percent_of_the_mean_size": null, "mean_absolute_difference_in_changes_between_members_as_percent_of_their_mean_size": null}, "RPBE against rev-vdW-DF2": {"on_each_member's_sign": {"agree": 0, "disagree": 0, "too_close_to_tell": 12}, "on_each_pair's_order": {"agree": 0, "disagree": 0, "too_close_to_tell": 66}, "mean_difference": 0.0, "mean_absolute_difference_as_percent_of_the_mean_size": null, "mean_absolute_difference_in_changes_between_members_as_percent_of_their_mean_size": null}}}]}